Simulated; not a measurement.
{"material": "Pnma Sb₂S₃(100) on Cmcm Sr₂Ta₂O₇(010)", "family": "junctions of semiconductors and insulators", "design": {"substrate": "Sr2Ta2O7", "film": "Sb2S3", "fit": 1}, "method": "One abrupt interface between two stoichiometric slabs in vacuum, at 0 K, with the film strained to the substrate. Indices are on the axes of each space group's standard setting. Each crystal was relaxed beforehand in r²SCAN+rVV10 in VASP. The learned potential PET-MAD ranked its faces and endings, and with D3 chose the arrangement, and but for magnetic metals and some other magnets set the film's thinning and inner displacements and each slab's far face, which DFT holds as they are. r²SCAN+rVV10 in our DFT code (PAW, 480 eV, dipole correction) relaxed up to 6 Å on each side of the interface, and the same atoms of each slab alone, for up to three pairs of endings. The values are those of the pair with the highest work of separation less the cost of its two cuts, which is the potential's less what the bare slabs gain in DFT. Band edges are those of the unstrained bulk crystals in HSE06, plus any spin–orbit shift from r²SCAN in VASP, lined up by the atoms' potentials in each slab's middle, and followed to the interface along any field there.", "check_against_measurements": {"summary": "The valence offsets were compared with published measurements on 103 pairs, whatever face was measured, and the conduction offsets on 40, many of them derived from measured gaps. They were 0.91 and 0.93 eV off (root mean square). Half of the valence offsets were within 0.38 eV, but 19 missed by over 1 eV, and the worst by 3.9 eV. Sorted afterwards, those with a face that is said to be made neutral by a partly filled plane, or with a warning of a field, did no better than predicting no change, and those with a gap of over 6 eV were about 1.2 eV off. The work and the dipole are unchecked. About a fifth of the library was added after this comparison: most of its magnets, ordered alloys and semimetals, every crystal of over 24 atoms, and those with Pr, Nd or a noble gas.", "properties": {"valence offset": {"bar": "missed, with a mean error in a change of 0.92 eV, against a bar of 0.35 and 1.76 for predicting no change", "least_change_taken_as_resolved": "0.95 eV"}, "conduction offset": {"bar": "missed, with a mean error in a change of 0.70 eV, against a bar of 0.35 and 1.42 for predicting no change", "least_change_taken_as_resolved": "0.95 eV"}}}, "known_limit": "Our DFT code often warns that a k-mesh, which is shifted off Γ, lacks the crystal's symmetry. For 107 bulk crystals with that warning, the HSE06 gaps were within 0.1 eV of VASP's. Its effect on the slabs is untested.", "warnings": ["Nothing tests how far the two crystals would react in time, or whether this interface could be grown. Other faces, endings or oxygen contents can give very different values."], "substrate": {"formula": "Sr2Ta2O7", "space_group": "Cmcm", "lattice_lengths_A": [3.955, 27.185, 5.689], "face": "(010)", "cells_in_the_ending": 1, "outer_planes_before_relaxing": "SrO₂, TaO at 1.6 Å", "on_the_relaxed_bare_face": "each element's outermost atom lies at a depth of 0.0 Å for O, 0.5 Å for Sr and 1.2 Å for Ta", "hse06_gap_eV": 4.36, "r2scan_rvv10_gap_without_spin_orbit_coupling_eV": 3.43, "spin_orbit_coupling_included": true, "bare_ionisation_energy_eV": 7.57, "bare_electron_affinity_eV": 3.21}, "film": {"formula": "Sb2S3", "space_group": "Pnma", "lattice_lengths_A": [11.443, 3.839, 11.22], "face": "(100)", "cells_in_the_ending": 1, "outer_planes_before_relaxing": "S, SbS at 0.8 Å, SbS at 1.9 Å, SbS at 2.8 Å", "on_the_relaxed_bare_face": "each element's outermost atom lies at a depth of 0.0 Å for S and 0.7 Å for Sb", "note": "The lattice lengths are the unstrained crystal's, and the bare levels the strained film's.", "hse06_gap_eV": 1.78, "r2scan_rvv10_gap_without_spin_orbit_coupling_eV": 1.47, "spin_orbit_coupling_included": true, "bare_ionisation_energy_eV": 5.82, "bare_electron_affinity_eV": 4.04}, "fit": "1 cell of Sb₂S₃(100) on 2 of Sr₂Ta₂O₇(010), with [010] along [100], in 45.0 Å² and 128 atoms; the film is strained by +3.0% and +1.4% in the plane and −1.7% along its normal", "values": {"valence_offset_eV": 1.72, "conduction_offset_eV": -0.85, "work_of_separation_J_per_m2": 0.41, "shortest_distance_across_A": 2.52, "interface_dipole_eV": -0.02, "alignment": "straddling (type I), with the lower conduction edge in Sb₂S₃ and the higher valence edge in Sb₂S₃"}, "standard_errors": {}, "definitions": {"valence_offset_eV": "The film's valence edge less the substrate's.", "conduction_offset_eV": "The film's conduction edge less the substrate's.", "work_of_separation_J_per_m2": "The energy to part the interface into two relaxed slabs, with the film still strained.", "shortest_distance_across_A": "The shortest distance between an atom of the substrate and one of the film.", "interface_dipole_eV": "How far joining raises the film's levels against the substrate's, from where a common vacuum level puts them."}, "search": ["the learned potential PET-MAD, with D3's dispersion, relaxed 32 placings, and has a work of separation of 0.44 J/m² for this one", "Sr₂Ta₂O₇ ends, before relaxing and in one cell of its face, in SrO₂, TaO at 1.6 Å", "Sb₂S₃ ends, before relaxing and in one cell of its face, in S, SbS at 0.8 Å, SbS at 1.9 Å, SbS at 2.8 Å"], "other_endings": [], "bonding": "shortest distance across 2.52 Å (Sb–O, the film's atom first); contacts within 1.17 times their covalent radii and 0.7 Å of both atoms' shortest: S–Sr 6.7 per nm² at 3.21–3.32 Å", "structure": {"cell_A": [[3.955, 0.0, 0.0], [0.0, 11.379, 0.0], [0.0, 0.0, 61.44]], "symbols": "Sr O O Ta O O O Ta Sr O O O O Sr Ta O O O Ta O O Sr Sr O O Ta O O O Ta Sr O O O O Sr Ta O O O Ta O O Sr Sr O O Ta O O O Ta Sr O O O O Sr Ta O O O Ta O O Sr Sr O O Ta O O O Ta Sr O O O O Sr Ta O O O Ta O O Sr S Sb S S Sb Sb S S Sb S S Sb S S Sb Sb S S Sb S S Sb S S Sb Sb S S Sb S S Sb S S Sb Sb S S Sb S", "substrate_atoms": 88, "positions_from_the_learned_potential_A": [[0.0, 4.26, 7.09], [1.98, 2.86, 6.59], [1.98, 11.35, 6.6], [1.98, 1.42, 7.71], [0.0, 1.42, 8.07], [1.97, 2.82, 9.43], [1.98, 0.03, 9.44], [1.98, 4.27, 10.66], [0.01, 1.42, 10.67], [0.0, 4.27, 10.87], [1.98, 2.84, 12.15], [1.98, 0.0, 12.15], [3.95, 1.42, 13.43], [3.95, 4.27, 13.61], [1.98, 1.42, 13.65], [1.98, 2.89, 14.86], [1.98, 5.64, 14.86], [3.95, 4.27, 16.22], [1.98, 4.27, 16.5], [1.98, 2.91, 17.77], [1.98, 5.63, 17.77], [3.95, 1.42, 17.94], [1.98, 4.27, 19.96], [0.0, 2.78, 20.12], [0.0, 0.06, 20.12], [0.0, 1.42, 21.39], [1.98, 1.42, 21.68], [3.95, 2.8, 23.04], [3.95, 0.05, 23.04], [0.0, 4.27, 24.25], [1.98, 1.42, 24.29], [1.98, 4.27, 24.46], [0.0, 2.84, 25.74], [0.0, 0.0, 25.74], [1.98, 1.41, 27.03], [1.98, 4.25, 27.2], [3.95, 1.4, 27.26], [3.95, 2.96, 28.37], [0.0, 5.75, 28.55], [1.98, 4.29, 29.8], [0.0, 4.12, 30.14], [0.0, 2.66, 31.21], [0.0, 5.56, 31.34], [1.98, 1.29, 31.88], [0.0, 9.95, 7.09], [1.98, 8.55, 6.59], [1.98, 5.66, 6.6], [1.98, 7.11, 7.71], [0.0, 7.11, 8.07], [1.97, 8.51, 9.43], [1.98, 5.72, 9.44], [1.98, 9.96, 10.66], [0.01, 7.11, 10.67], [0.0, 9.96, 10.87], [1.98, 8.53, 12.15], [1.98, 5.69, 12.15], [3.95, 7.11, 13.43], [3.95, 9.96, 13.61], [1.98, 7.11, 13.65], [1.98, 8.58, 14.86], [1.98, 11.33, 14.86], [3.95, 9.96, 16.22], [1.98, 9.96, 16.5], [1.98, 8.6, 17.77], [1.98, 11.32, 17.77], [3.95, 7.11, 17.94], [1.98, 9.96, 19.96], [0.0, 8.47, 20.12], [0.0, 5.75, 20.12], [0.0, 7.11, 21.39], [1.98, 7.11, 21.68], [3.95, 8.49, 23.04], [3.95, 5.74, 23.04], [0.0, 9.96, 24.25], [1.98, 7.11, 24.29], [1.98, 9.96, 24.46], [0.0, 8.53, 25.74], [0.0, 5.69, 25.74], [1.98, 7.1, 27.05], [1.98, 9.98, 27.25], [0.0, 7.12, 27.23], [3.95, 8.59, 28.42], [3.95, 11.35, 28.48], [1.98, 9.89, 29.85], [0.0, 9.92, 30.21], [0.0, 8.36, 31.17], [0.0, 11.22, 31.49], [1.98, 7.0, 30.48], [0.01, 9.82, 54.85], [1.98, 0.09, 54.21], [1.98, 6.98, 54.11], [0.0, 1.97, 53.15], [0.0, 8.06, 52.96], [1.98, 4.19, 52.29], [1.99, 10.62, 51.94], [0.0, 5.49, 51.28], [0.0, 0.97, 50.91], [1.98, 2.72, 50.27], [0.0, 8.35, 49.25], [1.98, 6.63, 48.62], [1.98, 11.13, 48.33], [0.0, 4.85, 47.56], [0.0, 9.9, 47.28], [1.98, 2.54, 46.64], [1.98, 7.59, 46.36], [0.0, 1.3, 45.59], [3.95, 5.82, 45.3], [1.98, 4.1, 44.67], [0.01, 9.78, 43.63], [1.99, 0.12, 43.0], [1.98, 7.01, 42.72], [0.01, 1.9, 41.93], [0.0, 8.22, 41.65], [1.98, 4.22, 41.02], [1.98, 10.55, 40.73], [0.01, 5.45, 39.96], [0.01, 0.94, 39.67], [1.98, 2.66, 39.04], [0.0, 8.32, 37.95], [1.98, 6.62, 37.29], [1.98, 11.11, 37.06], [0.01, 4.83, 36.25], [0.0, 9.88, 35.99], [1.98, 2.64, 35.59], [1.98, 7.6, 35.04], [0.0, 1.36, 34.49], [0.01, 5.75, 33.89], [1.98, 4.05, 33.48]], "relaxed_positions_A": [[0.0, 4.26, 7.09], [1.98, 2.86, 6.59], [1.98, 11.35, 6.6], [1.98, 1.42, 7.71], [0.0, 1.42, 8.07], [1.97, 2.82, 9.43], [1.98, 0.03, 9.44], [1.98, 4.27, 10.66], [0.01, 1.42, 10.67], [0.0, 4.27, 10.87], [1.98, 2.84, 12.15], [1.98, 0.0, 12.15], [3.95, 1.42, 13.43], [3.95, 4.27, 13.61], [1.98, 1.42, 13.65], [1.98, 2.89, 14.86], [1.98, 5.64, 14.86], [3.95, 4.27, 16.22], [1.98, 4.27, 16.5], [1.98, 2.91, 17.77], [1.98, 5.63, 17.77], [3.95, 1.42, 17.94], [1.98, 4.27, 19.96], [0.0, 2.78, 20.12], [0.0, 0.06, 20.12], [0.0, 1.42, 21.39], [1.98, 1.42, 21.68], [3.95, 2.8, 23.04], [3.95, 0.05, 23.04], [0.0, 4.27, 24.25], [1.98, 1.42, 24.29], [1.98, 4.27, 24.46], [0.0, 2.84, 25.74], [0.0, 0.0, 25.74], [1.98, 1.41, 27.04], [1.98, 4.24, 27.19], [3.95, 1.4, 27.26], [3.96, 2.96, 28.37], [0.0, 5.75, 28.55], [1.98, 4.3, 29.8], [0.0, 4.12, 30.14], [0.0, 2.66, 31.21], [0.0, 5.55, 31.36], [1.98, 1.28, 31.84], [0.0, 9.95, 7.09], [1.98, 8.55, 6.59], [1.98, 5.66, 6.6], [1.98, 7.11, 7.71], [0.0, 7.11, 8.07], [1.97, 8.51, 9.43], [1.98, 5.72, 9.44], [1.98, 9.96, 10.66], [0.01, 7.11, 10.67], [0.0, 9.96, 10.87], [1.98, 8.53, 12.15], [1.98, 5.69, 12.15], [3.95, 7.11, 13.43], [3.95, 9.96, 13.61], [1.98, 7.11, 13.65], [1.98, 8.58, 14.86], [1.98, 11.33, 14.86], [3.95, 9.96, 16.22], [1.98, 9.96, 16.5], [1.98, 8.6, 17.77], [1.98, 11.32, 17.77], [3.95, 7.11, 17.94], [1.98, 9.96, 19.96], [0.0, 8.47, 20.12], [0.0, 5.75, 20.12], [0.0, 7.11, 21.39], [1.98, 7.11, 21.68], [3.95, 8.49, 23.04], [3.95, 5.74, 23.04], [0.0, 9.96, 24.25], [1.98, 7.11, 24.29], [1.98, 9.96, 24.46], [0.0, 8.53, 25.74], [0.0, 5.69, 25.74], [1.98, 7.09, 27.06], [1.98, 9.98, 27.24], [0.0, 7.12, 27.22], [3.95, 8.59, 28.41], [3.96, 11.35, 28.49], [1.98, 9.89, 29.83], [0.0, 9.92, 30.19], [0.0, 8.36, 31.15], [0.0, 11.22, 31.48], [1.98, 7.0, 30.44], [0.0, 9.83, 54.85], [1.98, 0.1, 54.21], [1.98, 6.98, 54.11], [0.0, 1.98, 53.14], [0.0, 8.07, 52.96], [1.98, 4.2, 52.28], [1.99, 10.63, 51.93], [0.0, 5.5, 51.27], [0.0, 0.98, 50.9], [1.98, 2.73, 50.27], [0.0, 8.36, 49.25], [1.98, 6.64, 48.62], [1.98, 11.14, 48.33], [0.0, 4.86, 47.55], [0.0, 9.91, 47.27], [1.98, 2.55, 46.64], [1.98, 7.59, 46.36], [0.0, 1.31, 45.58], [3.95, 5.83, 45.29], [1.98, 4.11, 44.66], [0.01, 9.79, 43.63], [1.99, 0.13, 43.0], [1.98, 7.02, 42.72], [0.01, 1.91, 41.92], [0.0, 8.23, 41.65], [1.98, 4.22, 41.02], [1.98, 10.55, 40.73], [0.01, 5.46, 39.96], [0.01, 0.94, 39.66], [1.98, 2.67, 39.04], [0.0, 8.35, 37.96], [1.97, 6.64, 37.29], [1.98, 11.14, 37.07], [0.0, 4.84, 36.25], [0.0, 9.91, 35.99], [1.98, 2.65, 35.59], [1.98, 7.62, 35.06], [0.0, 1.36, 34.5], [0.0, 5.74, 33.88], [1.98, 4.04, 33.47]], "largest_force_eV_per_A": 0.06}, "run_times": ["structure search with the learned potential PET-MAD and D3 (128 atoms): 378 s on 16 vCPUs (AMD EPYC).", "r²SCAN+rVV10 potentials and edges of a bulk crystal in our DFT code, 2 runs (20 to 22 atoms): 6 to 7 s each on 16 vCPUs (AMD EPYC).", "HSE06 band edges of a bulk crystal in our DFT code (22 atoms): 16 s on 60 vCPUs (Intel Xeon).", "HSE06 band edges of a bulk crystal in our DFT code (20 atoms): 18 s on 16 vCPUs (AMD EPYC).", "r²SCAN+rVV10 relaxation of a slab in our DFT code, 3 runs (40 to 128 atoms): 36 to 533 s each on 16 vCPUs (AMD EPYC, Intel Xeon).", "r²SCAN+rVV10 single point of a slab in our DFT code, 3 runs (40 to 128 atoms): 17 to 157 s each on 16 vCPUs (AMD EPYC)."]}